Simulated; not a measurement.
{"material": "P-3m1 HfS₂(0001) on Fm-3m GeTe(111)", "family": "junctions of semiconductors and insulators", "design": {"substrate": "GeTe Fm-3m", "film": "HfS2", "fit": 1}, "method": "One abrupt interface between two stoichiometric slabs in vacuum, at 0 K, with the film strained to the substrate. Indices are on the axes of each space group's standard setting. Each crystal was relaxed beforehand in r²SCAN+rVV10 in VASP. The learned potential PET-MAD ranked its faces and endings, and with D3 chose the arrangement, and but for magnetic metals and some other magnets set the film's thinning and inner displacements and each slab's far face, which DFT holds as they are. r²SCAN+rVV10 in our DFT code (PAW, 480 eV, dipole correction) relaxed up to 6 Å on each side of the interface, and the same atoms of each slab alone, for up to three pairs of endings. The values are those of the pair with the highest work of separation less the cost of its two cuts, which is the potential's less what the bare slabs gain in DFT. Band edges are those of the unstrained bulk crystals in HSE06, plus any spin–orbit shift from r²SCAN in VASP, lined up by the atoms' potentials in each slab's middle, and followed to the interface along any field there.", "check_against_measurements": {"summary": "The valence offsets were compared with published measurements on 103 pairs, whatever face was measured, and the conduction offsets on 40, many of them derived from measured gaps. They were 0.91 and 0.93 eV off (root mean square). Half of the valence offsets were within 0.38 eV, but 19 missed by over 1 eV, and the worst by 3.9 eV. Sorted afterwards, those with a face that is said to be made neutral by a partly filled plane, or with a warning of a field, did no better than predicting no change, and those with a gap of over 6 eV were about 1.2 eV off. The work and the dipole are unchecked. About a fifth of the library was added after this comparison: most of its magnets, ordered alloys and semimetals, every crystal of over 24 atoms, and those with Pr, Nd or a noble gas.", "properties": {"valence offset": {"bar": "missed, with a mean error in a change of 0.92 eV, against a bar of 0.35 and 1.76 for predicting no change", "least_change_taken_as_resolved": "0.95 eV"}, "conduction offset": {"bar": "missed, with a mean error in a change of 0.70 eV, against a bar of 0.35 and 1.42 for predicting no change", "least_change_taken_as_resolved": "0.95 eV"}}}, "known_limit": "Our DFT code often warns that a k-mesh, which is shifted off Γ, lacks the crystal's symmetry. For 107 bulk crystals with that warning, the HSE06 gaps were within 0.1 eV of VASP's. Its effect on the slabs is untested.", "warnings": ["Spin–orbit coupling may close or invert GeTe's gap, which these edges don't allow for, so they may be out by a few tenths of an eV.", "Nothing tests how far the two crystals would react in time, or whether this interface could be grown. Other faces, endings or oxygen contents can give very different values."], "caution": "Some of these results are doubtful; see the notes after them.", "substrate": {"formula": "GeTe", "space_group": "Fm-3m", "lattice_lengths_A": [5.945, 5.945, 5.945], "face": "(111)", "cells_in_the_ending": 2, "outer_planes_before_relaxing": "Ge, Te₂ at 1.7 Å", "on_the_relaxed_bare_face": "each element's outermost atom lies at a depth of 0.0 Å for Ge and 1.3 Å for Te", "hse06_gap_eV": 0.28, "r2scan_rvv10_gap_without_spin_orbit_coupling_eV": 0.12, "spin_orbit_coupling_included": true, "bare_ionisation_energy_eV": 4.43, "bare_electron_affinity_eV": 4.15}, "film": {"formula": "HfS2", "space_group": "P-3m1", "lattice_lengths_A": [3.63, 3.63, 5.885], "face": "(0001)", "cells_in_the_ending": 1, "outer_planes_before_relaxing": "S, Hf at 1.4 Å, S at 2.9 Å", "on_the_relaxed_bare_face": "each element's outermost atom lies at a depth of 0.0 Å for S and 1.4 Å for Hf", "note": "The lattice lengths are the unstrained crystal's, and the bare levels the strained film's.", "hse06_gap_eV": 1.85, "r2scan_rvv10_gap_without_spin_orbit_coupling_eV": 1.33, "spin_orbit_coupling_included": true, "bare_ionisation_energy_eV": 6.84, "bare_electron_affinity_eV": 4.99}, "fit": "8 cells of HfS₂(0001) on 6 of GeTe(111), with [11-20] along [1-21], in 91.8 Å² and 180 atoms; the film is strained by +0.3% and +0.3% in the plane and +0.0% along its normal", "values": {"valence_offset_eV": -1.88, "conduction_offset_eV": -0.32, "work_of_separation_J_per_m2": 0.26, "shortest_distance_across_A": 2.94, "interface_dipole_eV": 0.52, "alignment": "a broken gap (type III), with the lower conduction edge in HfS₂ and the higher valence edge in GeTe"}, "standard_errors": {"valence_offset_eV": 0.2, "conduction_offset_eV": 0.2, "interface_dipole_eV": 0.2}, "definitions": {"valence_offset_eV": "The film's valence edge less the substrate's.", "conduction_offset_eV": "The film's conduction edge less the substrate's.", "work_of_separation_J_per_m2": "The energy to part the interface into two relaxed slabs, with the film still strained.", "shortest_distance_across_A": "The shortest distance between an atom of the substrate and one of the film.", "interface_dipole_eV": "How far joining raises the film's levels against the substrate's, from where a common vacuum level puts them.", "standard_errors": "Rough allowances for tied endings, a field in a slab, charge in r²SCAN's bands or a semimetal's gap on the k-mesh. They aren't statistical, and leave out the method's own error."}, "search": ["the learned potential PET-MAD, with D3's dispersion, relaxed 32 placings, and has a work of separation of 0.38 J/m² for this one", "GeTe(111) is made neutral by a partly filled outer plane, and ends, before relaxing and in 2 cells of its face, in Ge, Te₂ at 1.7 Å", "HfS₂ ends, before relaxing and in one cell of its face, in S, Hf at 1.4 Å, S at 2.9 Å"], "other_endings": [], "bonding": "shortest distance across 2.94 Å (S–Ge, the film's atom first); contacts within 1.17 times their covalent radii and 0.7 Å of both atoms' shortest: none", "structure": {"cell_A": [[0.0, 7.281, 0.0], [-12.611, 0.0, 0.0], [0.0, 0.0, 60.48]], "symbols": "Ge Te Te Ge Ge Te Te Ge Ge Te Te Ge Ge Te Te Ge Ge Te Te Ge Ge Te Te Ge Ge Te Te Ge Ge Te Te Ge Ge Te Te Ge Ge Te Te Ge Ge Te Te Ge Ge Te Te Ge Ge Te Te Ge Ge Te Te Ge Ge Te Te Ge Ge Te Te Ge Ge Te Te Ge Ge Te Te Ge Ge Te Te Ge Ge Te Te Ge Ge Te Te Ge S Hf S S Hf S S Hf S S Hf S S Hf S S Hf S S Hf S S Hf S S Hf S S Hf S S Hf S S Hf S S Hf S S Hf S S Hf S S Hf S S Hf S S Hf S S Hf S S Hf S S Hf S S Hf S S Hf S S Hf S S Hf S S Hf S S Hf S S Hf S S Hf S S Hf S S Hf S S Hf S", "substrate_atoms": 84, "positions_from_the_learned_potential_A": [[-6.29, 6.06, 6.98], [-8.39, 4.82, 8.35], [-6.3, 1.15, 8.37], [-8.4, 0.04, 9.91], [-6.3, 3.71, 10.42], [-6.3, 6.01, 11.97], [-8.4, 2.41, 11.89], [-6.31, 1.21, 13.66], [-4.2, 4.85, 13.66], [-8.41, 7.28, 15.37], [-6.31, 3.64, 15.37], [-8.41, 2.43, 17.09], [-6.31, 6.07, 17.09], [-6.31, 1.21, 18.8], [-4.2, 4.85, 18.8], [-6.31, 3.64, 20.52], [-8.41, 7.28, 20.52], [-8.41, 2.43, 22.24], [-6.31, 6.07, 22.24], [-8.41, 4.85, 23.95], [-6.31, 1.21, 23.95], [-6.31, 3.7, 25.61], [-8.41, 7.27, 25.68], [-6.36, 5.96, 27.22], [-8.41, 2.4, 27.77], [-8.42, 5.0, 29.04], [-6.29, 1.29, 29.3], [-6.31, 3.72, 30.57], [-2.09, 6.06, 6.98], [-4.19, 4.82, 8.35], [-2.1, 1.15, 8.37], [-4.2, 0.04, 9.91], [-2.1, 3.71, 10.42], [-2.1, 6.01, 11.97], [-4.2, 2.41, 11.89], [-2.1, 1.21, 13.66], [-0.0, 4.85, 13.66], [-4.2, 7.28, 15.37], [-2.1, 3.64, 15.37], [-4.2, 2.43, 17.09], [-2.1, 6.07, 17.09], [-2.1, 1.21, 18.8], [-0.0, 4.85, 18.8], [-2.1, 3.64, 20.52], [-4.2, 7.28, 20.52], [-4.2, 2.43, 22.24], [-2.1, 6.07, 22.24], [-4.2, 4.85, 23.95], [-2.1, 1.21, 23.95], [-2.11, 3.67, 25.58], [-4.17, 0.01, 25.65], [-2.1, 6.07, 27.17], [-4.19, 2.36, 27.68], [-4.16, 4.89, 29.23], [-2.11, 1.12, 29.1], [-2.13, 3.54, 30.56], [-10.49, 6.06, 6.98], [-12.6, 4.82, 8.35], [-10.5, 1.15, 8.37], [-12.6, 0.04, 9.91], [-10.5, 3.71, 10.42], [-10.51, 6.01, 11.97], [-12.61, 2.41, 11.89], [-10.51, 1.21, 13.66], [-8.41, 4.85, 13.66], [0.0, 7.28, 15.37], [-10.51, 3.64, 15.37], [0.0, 2.43, 17.09], [-10.51, 6.07, 17.09], [-10.51, 1.21, 18.8], [-8.41, 4.85, 18.8], [-10.51, 3.64, 20.52], [0.0, 7.28, 20.52], [0.0, 2.43, 22.24], [-10.51, 6.07, 22.24], [0.0, 4.85, 23.95], [-10.51, 1.21, 23.95], [-10.52, 3.7, 25.61], [-0.04, 0.02, 25.65], [-10.45, 5.97, 27.22], [-0.03, 2.36, 27.68], [-0.06, 4.86, 29.27], [-10.54, 1.26, 29.27], [-10.5, 3.67, 30.56], [-12.58, 1.27, 53.5], [-1.03, 6.72, 52.07], [-11.54, 6.73, 50.64], [-12.58, 1.27, 47.63], [-1.02, 6.73, 46.2], [-11.53, 6.73, 44.77], [-12.58, 1.27, 41.74], [-1.02, 6.73, 40.31], [-11.53, 6.73, 38.88], [-12.56, 1.27, 35.92], [-1.0, 6.76, 34.49], [-11.53, 6.72, 33.03], [-9.43, 6.73, 53.5], [-10.48, 4.9, 52.07], [-8.38, 4.91, 50.64], [-9.43, 6.73, 47.63], [-10.48, 4.91, 46.2], [-8.38, 4.91, 44.77], [-9.43, 6.73, 41.74], [-10.48, 4.91, 40.31], [-8.38, 4.91, 38.88], [-9.41, 6.75, 35.9], [-10.48, 4.93, 34.51], [-8.4, 4.89, 33.02], [-12.58, 4.91, 53.5], [-1.03, 3.08, 52.07], [-11.54, 3.09, 50.64], [-12.58, 4.91, 47.63], [-1.02, 3.09, 46.2], [-11.53, 3.09, 44.77], [-12.58, 4.91, 41.74], [-1.02, 3.09, 40.31], [-11.53, 3.09, 38.88], [-12.57, 4.93, 35.93], [-1.04, 3.1, 34.57], [-11.56, 3.1, 33.06], [-9.43, 3.09, 53.5], [-10.48, 1.26, 52.07], [-8.38, 1.27, 50.64], [-9.43, 3.09, 47.63], [-10.48, 1.27, 46.2], [-8.38, 1.27, 44.77], [-9.43, 3.09, 41.74], [-10.48, 1.27, 40.31], [-8.38, 1.27, 38.88], [-9.44, 3.09, 35.91], [-10.46, 1.26, 34.47], [-8.38, 1.3, 33.0], [-6.28, 1.27, 53.5], [-7.33, 6.72, 52.07], [-5.23, 6.73, 50.64], [-6.28, 1.27, 47.63], [-7.33, 6.73, 46.2], [-5.23, 6.73, 44.77], [-6.28, 1.27, 41.74], [-7.33, 6.73, 40.31], [-5.23, 6.73, 38.88], [-6.28, 1.26, 35.88], [-7.32, 6.74, 34.43], [-5.21, 6.72, 33.01], [-3.13, 6.73, 53.5], [-4.18, 4.9, 52.07], [-2.08, 4.91, 50.64], [-3.13, 6.73, 47.63], [-4.17, 4.91, 46.2], [-2.08, 4.91, 44.77], [-3.13, 6.73, 41.74], [-4.17, 4.91, 40.31], [-2.08, 4.91, 38.88], [-3.12, 6.74, 35.91], [-4.18, 4.93, 34.5], [-2.07, 4.92, 33.07], [-6.28, 4.91, 53.5], [-7.33, 3.08, 52.07], [-5.23, 3.09, 50.64], [-6.28, 4.91, 47.63], [-7.33, 3.09, 46.2], [-5.23, 3.09, 44.77], [-6.28, 4.91, 41.74], [-7.33, 3.09, 40.31], [-5.23, 3.09, 38.88], [-6.29, 4.93, 35.89], [-7.35, 3.09, 34.51], [-5.21, 3.1, 33.04], [-3.13, 3.09, 53.5], [-4.18, 1.26, 52.07], [-2.08, 1.27, 50.64], [-3.13, 3.09, 47.63], [-4.17, 1.27, 46.2], [-2.08, 1.27, 44.77], [-3.13, 3.09, 41.74], [-4.17, 1.27, 40.31], [-2.08, 1.27, 38.88], [-3.15, 3.09, 35.92], [-4.16, 1.25, 34.48], [-2.06, 1.3, 33.06]], "relaxed_positions_A": [[-6.29, 6.06, 6.98], [-8.39, 4.82, 8.35], [-6.3, 1.15, 8.37], [-8.4, 0.04, 9.91], [-6.3, 3.71, 10.42], [-6.3, 6.01, 11.97], [-8.4, 2.41, 11.89], [-6.31, 1.21, 13.66], [-4.2, 4.85, 13.66], [-8.41, 7.28, 15.37], [-6.31, 3.64, 15.37], [-8.41, 2.43, 17.09], [-6.31, 6.07, 17.09], [-6.31, 1.21, 18.8], [-4.2, 4.85, 18.8], [-6.31, 3.64, 20.52], [-8.41, 7.28, 20.52], [-8.41, 2.43, 22.24], [-6.31, 6.07, 22.24], [-8.41, 4.85, 23.95], [-6.31, 1.21, 23.95], [-6.3, 3.68, 25.62], [-8.41, 7.31, 25.67], [-6.33, 6.02, 27.16], [-8.41, 2.4, 27.65], [-8.41, 5.0, 29.03], [-6.3, 1.27, 29.2], [-6.33, 3.7, 30.41], [-2.09, 6.06, 6.98], [-4.19, 4.82, 8.35], [-2.1, 1.15, 8.37], [-4.2, 0.04, 9.91], [-2.1, 3.71, 10.42], [-2.1, 6.01, 11.97], [-4.2, 2.41, 11.89], [-2.1, 1.21, 13.66], [0.0, 4.85, 13.66], [-4.2, 7.28, 15.37], [-2.1, 3.64, 15.37], [-4.2, 2.43, 17.09], [-2.1, 6.07, 17.09], [-2.1, 1.21, 18.8], [0.0, 4.85, 18.8], [-2.1, 3.64, 20.52], [-4.2, 7.28, 20.52], [-4.2, 2.43, 22.24], [-2.1, 6.07, 22.24], [-4.2, 4.85, 23.95], [-2.1, 1.21, 23.95], [-2.1, 3.67, 25.62], [-4.2, 0.03, 25.66], [-2.1, 6.05, 27.14], [-4.21, 2.37, 27.62], [-4.18, 4.92, 29.14], [-2.1, 1.16, 29.09], [-2.12, 3.56, 30.41], [-10.49, 6.06, 6.98], [-12.6, 4.82, 8.35], [-10.5, 1.15, 8.37], [-12.6, 0.04, 9.91], [-10.5, 3.71, 10.42], [-10.51, 6.01, 11.97], [-12.61, 2.41, 11.89], [-10.51, 1.21, 13.66], [-8.41, 4.85, 13.66], [0.0, 7.28, 15.37], [-10.51, 3.64, 15.37], [0.0, 2.43, 17.09], [-10.51, 6.07, 17.09], [-10.51, 1.21, 18.8], [-8.41, 4.85, 18.8], [-10.51, 3.64, 20.52], [0.0, 7.28, 20.52], [0.0, 2.43, 22.24], [-10.51, 6.07, 22.24], [0.0, 4.85, 23.95], [-10.51, 1.21, 23.95], [-10.51, 3.68, 25.62], [-0.0, 0.03, 25.66], [-10.49, 6.02, 27.16], [-0.0, 2.37, 27.62], [-0.02, 4.9, 29.18], [-10.51, 1.25, 29.18], [-10.47, 3.67, 30.41], [-12.58, 1.27, 53.57], [-1.03, 6.73, 52.14], [-11.54, 6.73, 50.7], [-12.58, 1.28, 47.7], [-1.02, 6.74, 46.27], [-11.53, 6.73, 44.83], [-12.58, 1.28, 41.81], [-1.02, 6.74, 40.38], [-11.53, 6.73, 38.95], [-12.56, 1.26, 35.96], [-1.01, 6.74, 34.51], [-11.53, 6.73, 33.05], [-9.43, 6.73, 53.57], [-10.48, 4.91, 52.14], [-8.38, 4.91, 50.7], [-9.43, 6.74, 47.7], [-10.48, 4.92, 46.27], [-8.38, 4.91, 44.83], [-9.43, 6.74, 41.81], [-10.48, 4.92, 40.38], [-8.38, 4.91, 38.95], [-9.41, 6.74, 35.92], [-10.48, 4.93, 34.53], [-8.39, 4.9, 33.05], [-12.58, 4.91, 53.57], [-1.03, 3.09, 52.14], [-11.54, 3.09, 50.7], [-12.58, 4.92, 47.7], [-1.02, 3.1, 46.27], [-11.53, 3.09, 44.83], [-12.58, 4.92, 41.81], [-1.02, 3.1, 40.38], [-11.53, 3.09, 38.95], [-12.57, 4.93, 35.96], [-1.03, 3.09, 34.58], [-11.55, 3.1, 33.09], [-9.43, 3.09, 53.57], [-10.48, 1.27, 52.14], [-8.38, 1.27, 50.7], [-9.43, 3.1, 47.7], [-10.48, 1.27, 46.27], [-8.38, 1.27, 44.83], [-9.43, 3.1, 41.81], [-10.48, 1.27, 40.38], [-8.38, 1.27, 38.95], [-9.43, 3.09, 35.93], [-10.48, 1.27, 34.48], [-8.38, 1.29, 33.02], [-6.28, 1.27, 53.57], [-7.33, 6.73, 52.14], [-5.23, 6.73, 50.7], [-6.28, 1.28, 47.7], [-7.33, 6.74, 46.27], [-5.23, 6.73, 44.83], [-6.28, 1.28, 41.81], [-7.33, 6.74, 40.38], [-5.23, 6.73, 38.95], [-6.29, 1.26, 35.91], [-7.32, 6.74, 34.45], [-5.2, 6.72, 33.04], [-3.13, 6.73, 53.57], [-4.18, 4.91, 52.14], [-2.08, 4.91, 50.7], [-3.13, 6.74, 47.7], [-4.17, 4.92, 46.27], [-2.08, 4.91, 44.83], [-3.13, 6.74, 41.81], [-4.17, 4.92, 40.38], [-2.08, 4.91, 38.95], [-3.12, 6.74, 35.95], [-4.17, 4.92, 34.54], [-2.07, 4.91, 33.11], [-6.28, 4.91, 53.57], [-7.33, 3.09, 52.14], [-5.23, 3.09, 50.7], [-6.28, 4.92, 47.7], [-7.33, 3.1, 46.27], [-5.23, 3.09, 44.83], [-6.28, 4.92, 41.81], [-7.33, 3.1, 40.38], [-5.23, 3.09, 38.95], [-6.29, 4.93, 35.92], [-7.33, 3.09, 34.52], [-5.2, 3.1, 33.08], [-3.13, 3.09, 53.57], [-4.18, 1.27, 52.14], [-2.08, 1.27, 50.7], [-3.13, 3.1, 47.7], [-4.17, 1.27, 46.27], [-2.08, 1.27, 44.83], [-3.13, 3.1, 41.81], [-4.17, 1.27, 40.38], [-2.08, 1.27, 38.95], [-3.14, 3.09, 35.96], [-4.16, 1.26, 34.5], [-2.06, 1.29, 33.08]], "largest_force_eV_per_A": 0.016}, "notes_on_the_results": {"warnings": ["GeTe's bare levels, and so the dipole, are those of its partly filled plane, and may be far from a real surface's. So may the line-up, where the crystals hardly bond.", "In r²SCAN's narrower gaps the two crystals' bands overlap, so charge that passes between them may make the offsets too small."]}, "run_times": ["structure search with the learned potential PET-MAD and D3 (180 atoms): 191 s on 16 vCPUs (AMD EPYC).", "r²SCAN+rVV10 potentials and edges of a bulk crystal in our DFT code, 2 runs (2 to 3 atoms): 3 to 5 s each on 16 vCPUs (AMD EPYC).", "HSE06 band edges of a bulk crystal in our DFT code, 2 runs (2 to 3 atoms): 5 to 8 s each on 16 vCPUs (AMD EPYC).", "r²SCAN+rVV10 relaxation of a slab in our DFT code, 3 runs (84 to 180 atoms): 36 to 813 s each on 16 vCPUs (AMD EPYC, Intel Xeon).", "r²SCAN+rVV10 single point of a slab in our DFT code, 3 runs (84 to 180 atoms): 110 to 361 s each on 16 vCPUs (AMD EPYC, Intel Xeon)."]}